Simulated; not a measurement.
{"formula": "Zn4MnS5", "space_group": "Cm", "property": "surface energy and band edges", "of": {"face": "(2 0 -1)", "terminations": ["S, with Zn at 0.32 Å, S at 1.26 Å and Zn at 1.57 Å beneath it as cut", "Zn, with S at 0.28 Å, Zn at 1.26 Å, S at 1.58 Å and Mn at 2.51 Å beneath it as cut"]}, "method": {"name": "r²SCAN on a slab", "program": "dft"}, "notes": ["The cut breaks 9.4 Zn–S (2.33 to 2.34 Å) bonds per nm², for the two new faces together.", "The slab's two sides differ, so its energy and stress are their means, and any pair of numbers is in the order of the terminations.", "The slab is bare and stoichiometric. A learned potential (PET-OMat) chose its cut.", "The remaining notes are on the crystal's structure and ground state.", "r²SCAN can choose the wrong magnetic order, or give one to a crystal that really has none."], "caution": "Some of these results are doubtful; see the notes after them.", "values": {"mean_surface_energy_J_per_m2": null, "ionisation_energy_eV": null, "electron_affinity_eV": null}, "structure": {"cell": {"a": 12.731, "b": 3.821, "c": 9.411, "beta": 119.36}, "sites": [["Zn", "2a", 0, 0, 0], ["Zn", "2a", 0.1998, 0, 0.7963], ["Zn", "2a", 0.403, 0, 0.606], ["Zn", "2a", 0.6042, 0, 0.4028], ["Mn", "2a", 0.8016, 0, 0.2006], ["S", "2a", 0.0068, 0, 0.2525], ["S", "2a", 0.1969, 0, 0.0427], ["S", "2a", 0.4002, 0, 0.8524], ["S", "2a", 0.6003, 0, 0.6488], ["S", "2a", 0.804, 0, 0.4582]], "relaxed_in": "r²SCAN", "starting_structure": "a guess, made by putting other elements into another crystal's structure, and relaxing or resizing it with learned potentials", "slab": {"atoms": 60, "thickness_A": 18.7, "surface_cell": {"a": 7.64, "b": 8.6, "gamma": 77.2}}}, "ground_state": {"method": "r²SCAN", "program": "dft", "energy_above_hull_meV_per_atom": 9, "magnetic_order": "antiferromagnetic"}, "notes_on_the_results": {"notes": ["As cut, the slab has an electric field inside, from a polar cut or from charge that passes between its sides, and it wasn't relaxed. Another termination of this face needn't have one. Such a field tilts a slab's levels, and makes its energy depend on its thickness. So its figures are unreliable, and none is given as a value.", "The remaining notes are on the crystal's structure and ground state.", "Without a U, the gap in r²SCAN of a compound with moments on an open d shell can be several times too narrow."], "on_the_method": {"known_error": "None applies, since it gives no value."}}, "run_times": {"this_property": ["The learned potential PET-OMat, first guess at the structure, which DFT may not use (20 atoms): 8 s on 4 vCPUs (Intel Xeon).", "The learned potential PET-OMat, screening and relaxations of candidate slabs, 7 runs: from 9 s (at most 96 atoms) to 5.5 min (at most 96 atoms, 12 faces) on 16 vCPUs, summing to 10 min.", "r²SCAN relaxation in a fixed cell, 6 runs (spin-polarised, cell with vacuum): from 3.4 min (120 atoms, 2 k-points, 4 steps) to 13 min (180 atoms, 4 k-points, 4 steps) on 16 vCPUs (Intel Xeon), summing to 39 min.", "r²SCAN single point, 20 runs (spin-polarised): from 15 s (20 atoms, 52 k-points) to 55 min (60 atoms, 56 k-points, cell with vacuum) on 16 vCPUs, summing to 2.6 h.", "r²SCAN single point with band energies, 4 runs (spin-polarised): from 21 s (20 atoms, 24 k-points, bands at 1 k-point) to 33 min (180 atoms, 4 k-points, bands at 14 k-points, cell with vacuum) on 16 vCPUs (Intel Xeon), summing to 82 min.", "HSE06 single point with band energies (20 atoms, 24 k-points, bands at 1 k-point, spin-polarised): 83 s on 16 vCPUs (Intel Xeon).", "HSE06 single point, 3 runs (120 atoms, spin-polarised, cell with vacuum): from 3.6 min (1 k-point) to 11 min (2 k-points) on 16 vCPUs, summing to 22 min.", "Together these used 83 vCPU-hours.", "These runs were for 5 cuts of its faces together."]}}